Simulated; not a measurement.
{"material": "F-43m AlAs(100) on Cmc2₁ SrBi₂Ta₂O₉(100)", "family": "junctions of semiconductors and insulators", "design": {"substrate": "SrBi2Ta2O9", "film": "AlAs", "fit": 1}, "method": "One abrupt interface between two stoichiometric slabs in vacuum, at 0 K, with the film strained to the substrate. Indices are on the axes of each space group's standard setting. Each crystal was relaxed beforehand in r²SCAN+rVV10 in VASP. The learned potential PET-MAD ranked its faces and endings, and with D3 chose the arrangement, and but for magnetic metals and some other magnets set the film's thinning and inner displacements and each slab's far face, which DFT holds as they are. r²SCAN+rVV10 in our DFT code (PAW, 480 eV, dipole correction) relaxed up to 6 Å on each side of the interface, and the same atoms of each slab alone, for up to three pairs of endings. The values are those of the pair with the highest work of separation less the cost of its two cuts, which is the potential's less what the bare slabs gain in DFT. Band edges are those of the unstrained bulk crystals in HSE06, plus any spin–orbit shift from r²SCAN in VASP, lined up by the atoms' potentials in each slab's middle, and followed to the interface along any field there.", "check_against_measurements": {"summary": "The valence offsets were compared with published measurements on 103 pairs, whatever face was measured, and the conduction offsets on 40, many of them derived from measured gaps. They were 0.91 and 0.93 eV off (root mean square). Half of the valence offsets were within 0.38 eV, but 19 missed by over 1 eV, and the worst by 3.9 eV. Sorted afterwards, those with a face that is said to be made neutral by a partly filled plane, or with a warning of a field, did no better than predicting no change, and those with a gap of over 6 eV were about 1.2 eV off. The work and the dipole are unchecked. About a fifth of the library was added after this comparison: most of its magnets, ordered alloys and semimetals, every crystal of over 24 atoms, and those with Pr, Nd or a noble gas.", "properties": {"valence offset": {"bar": "missed, with a mean error in a change of 0.92 eV, against a bar of 0.35 and 1.76 for predicting no change", "least_change_taken_as_resolved": "0.95 eV"}, "conduction offset": {"bar": "missed, with a mean error in a change of 0.70 eV, against a bar of 0.35 and 1.42 for predicting no change", "least_change_taken_as_resolved": "0.95 eV"}}}, "known_limit": "Our DFT code often warns that a k-mesh, which is shifted off Γ, lacks the crystal's symmetry. For 107 bulk crystals with that warning, the HSE06 gaps were within 0.1 eV of VASP's. Its effect on the slabs is untested.", "warnings": ["Only those faces of SrBi₂Ta₂O₉ that have small cells were tried, so it may have one of lower energy.", "Nothing tests how far the two crystals would react in time, or whether this interface could be grown. Other faces, endings or oxygen contents can give very different values."], "caution": "Some of these results are doubtful; see the notes after them.", "substrate": {"formula": "SrBi2Ta2O9", "space_group": "Cmc2_1", "lattice_lengths_A": [24.755, 5.533, 5.518], "face": "(100)", "cells_in_the_ending": 1, "outer_planes_before_relaxing": "O₂, Bi₂ at 1.3 Å, O₂ at 2.3 Å (the cut goes through a plane of O₄, and leaves it partly filled, with O₂)", "on_the_relaxed_bare_face": "each element's outermost atom lies at a depth of 0.0 Å for O, 1.1 Å for Bi, 4.2 Å for Ta and 6.3 Å for Sr", "hse06_gap_eV": 3.74, "r2scan_rvv10_gap_without_spin_orbit_coupling_eV": 2.9, "spin_orbit_coupling_included": true, "bare_ionisation_energy_eV": 8.61, "bare_electron_affinity_eV": 4.87}, "film": {"formula": "AlAs", "space_group": "F-43m", "lattice_lengths_A": [5.667, 5.667, 5.667], "face": "(100)", "cells_in_the_ending": 2, "outer_planes_before_relaxing": "As, Al₂ at 1.4 Å, As₂ at 2.8 Å", "on_the_relaxed_bare_face": "each element's outermost atom lies at a depth of 0.0 Å for As and 1.8 Å for Al", "note": "The lattice lengths are the unstrained crystal's, and the bare levels the strained film's.", "hse06_gap_eV": 1.98, "r2scan_rvv10_gap_without_spin_orbit_coupling_eV": 1.76, "spin_orbit_coupling_included": true, "bare_ionisation_energy_eV": 6.63, "bare_electron_affinity_eV": 4.65}, "fit": "2 cells of AlAs(100) on 1 of SrBi₂Ta₂O₉(100), with [001] along [001], in 30.5 Å² and 84 atoms; the film is strained by −2.4% and −2.6% in the plane and +2.4% along its normal", "values": {"valence_offset_eV": 2.62, "conduction_offset_eV": 0.87, "work_of_separation_J_per_m2": 2.92, "shortest_distance_across_A": 1.75, "interface_dipole_eV": 0.65, "alignment": "staggered (type II), with the lower conduction edge in SrBi₂Ta₂O₉ and the higher valence edge in AlAs"}, "standard_errors": {}, "definitions": {"valence_offset_eV": "The film's valence edge less the substrate's.", "conduction_offset_eV": "The film's conduction edge less the substrate's.", "work_of_separation_J_per_m2": "The energy to part the interface into two relaxed slabs, with the film still strained.", "shortest_distance_across_A": "The shortest distance between an atom of the substrate and one of the film.", "interface_dipole_eV": "How far joining raises the film's levels against the substrate's, from where a common vacuum level puts them."}, "search": ["the learned potential PET-MAD, with D3's dispersion, relaxed 32 placings of 2 pairs of endings, and has a work of separation of 2.79 J/m² for this one", "SrBi₂Ta₂O₉ ends, before relaxing and in one cell of its face, in O₂, Bi₂ at 1.3 Å, O₂ at 2.3 Å (the cut goes through a plane of O₄, and leaves it partly filled, with O₂)", "AlAs(100) is made neutral by a partly filled outer plane, and ends, before relaxing and in 2 cells of its face, in As, Al₂ at 1.4 Å, As₂ at 2.8 Å"], "other_endings": ["in the same DFT with AlAs ending in Al, As₂ at 1.4 Å, Al₂ at 2.8 Å, which ranks 0.52 J/m² behind: valence offset +2.43 eV, conduction offset +0.68 eV, dipole −0.65 eV and work of separation 2.10 J/m², with a bare ionisation energy of 5.53 eV for AlAs and Al–O nearest across (its joined cell's furthest atom, of Bi, moved 1.72 Å; less sure, for a rearranged joined cell and a rearranged bare slab)"], "bonding": "shortest distance across 1.75 Å (Al–O, the film's atom first); contacts within 1.17 times their covalent radii and 0.7 Å of both atoms' shortest: Al–O 9.8 per nm² at 1.75–1.82 Å, As–Bi 6.6 per nm² at 2.71–2.73 Å", "structure": {"cell_A": [[5.518, 0.0, 0.0], [0.0, 5.533, 0.0], [0.0, 0.0, 60.48]], "symbols": "O O Bi Bi O O Ta Ta O O O O Sr Sr O O O O O O Ta Ta O O Bi Bi O O O O Bi Bi O O Ta Ta O O O O Sr Sr O O O O Ta Ta O O O O Bi Bi O O As Al Al As As Al Al As As Al Al As As Al Al As As Al Al As As Al Al As As Al Al As", "substrate_atoms": 56, "positions_from_the_learned_potential_A": [[1.39, 0.34, 7.28], [4.15, 5.21, 7.28], [5.3, 0.95, 8.39], [2.54, 4.6, 8.38], [2.87, 0.78, 9.69], [0.11, 4.76, 9.69], [2.83, 1.35, 11.49], [0.07, 4.18, 11.49], [4.29, 2.71, 11.43], [1.53, 2.82, 11.44], [1.44, 0.04, 11.95], [4.2, 5.49, 11.95], [2.79, 4.14, 13.57], [0.03, 1.39, 13.57], [0.13, 3.92, 13.57], [2.89, 1.61, 13.57], [4.17, 5.45, 15.28], [1.41, 0.08, 15.28], [1.6, 2.88, 15.67], [4.36, 2.65, 15.67], [0.07, 4.16, 15.67], [2.83, 1.37, 15.67], [0.15, 4.5, 17.52], [2.91, 1.03, 17.52], [2.55, 4.32, 18.51], [5.3, 1.22, 18.51], [1.3, 2.82, 19.72], [4.06, 2.71, 19.72], [4.06, 5.48, 19.79], [1.3, 0.05, 19.79], [5.3, 3.98, 21.0], [2.55, 1.55, 21.0], [2.91, 3.8, 22.0], [0.15, 1.73, 22.0], [2.83, 4.14, 23.84], [0.07, 1.39, 23.84], [4.36, 5.42, 23.84], [1.6, 0.12, 23.84], [1.41, 2.85, 24.23], [4.17, 2.68, 24.23], [2.79, 1.37, 25.95], [0.03, 4.16, 25.95], [0.13, 1.16, 25.95], [2.89, 4.38, 25.95], [4.19, 2.72, 27.68], [1.44, 2.81, 27.66], [0.05, 1.39, 27.97], [2.83, 4.15, 28.08], [1.54, 0.07, 28.06], [4.3, 5.48, 27.92], [0.06, 1.6, 29.9], [2.96, 3.95, 29.93], [1.5, 0.67, 31.22], [4.21, 2.82, 31.49], [3.0, 2.06, 33.56], [0.82, 2.41, 32.29], [2.72, 4.76, 53.2], [3.79, 0.23, 51.39], [1.72, 3.69, 51.39], [2.76, 1.96, 50.02], [5.51, 4.72, 50.02], [4.15, 3.33, 48.56], [1.36, 0.59, 48.56], [2.76, 4.73, 47.11], [5.52, 1.96, 47.11], [4.14, 0.58, 45.66], [1.38, 3.34, 45.66], [2.76, 1.96, 44.21], [5.52, 4.73, 44.21], [4.14, 3.34, 42.76], [1.38, 0.58, 42.76], [2.76, 4.73, 41.31], [5.52, 1.96, 41.31], [4.14, 0.58, 39.86], [1.38, 3.34, 39.86], [2.78, 1.96, 38.4], [5.5, 4.72, 38.44], [4.12, 3.4, 36.93], [1.39, 0.52, 36.99], [2.64, 4.66, 35.45], [0.08, 2.0, 35.63], [3.94, 0.83, 34.38], [1.47, 2.97, 33.86], [5.25, 4.95, 32.84]], "relaxed_positions_A": [[1.39, 0.34, 7.28], [4.15, 5.21, 7.28], [5.3, 0.95, 8.39], [2.54, 4.6, 8.38], [2.87, 0.78, 9.69], [0.11, 4.76, 9.69], [2.83, 1.35, 11.49], [0.07, 4.18, 11.49], [4.29, 2.71, 11.43], [1.53, 2.82, 11.44], [1.44, 0.04, 11.95], [4.2, 5.49, 11.95], [2.79, 4.14, 13.57], [0.03, 1.39, 13.57], [0.13, 3.92, 13.57], [2.89, 1.61, 13.57], [4.17, 5.45, 15.28], [1.41, 0.08, 15.28], [1.6, 2.88, 15.67], [4.36, 2.65, 15.67], [0.07, 4.16, 15.67], [2.83, 1.37, 15.67], [0.15, 4.5, 17.52], [2.91, 1.03, 17.52], [2.55, 4.32, 18.51], [5.3, 1.22, 18.51], [1.3, 2.82, 19.72], [4.06, 2.71, 19.72], [4.06, 5.48, 19.79], [1.3, 0.05, 19.79], [5.3, 3.98, 21.0], [2.55, 1.55, 21.0], [2.91, 3.8, 22.0], [0.15, 1.73, 22.0], [2.83, 4.14, 23.84], [0.07, 1.39, 23.84], [4.36, 5.42, 23.84], [1.6, 0.12, 23.84], [1.41, 2.85, 24.23], [4.17, 2.68, 24.23], [2.79, 1.37, 25.95], [0.03, 4.16, 25.95], [0.13, 1.16, 25.95], [2.89, 4.38, 25.95], [4.2, 2.73, 27.67], [1.44, 2.81, 27.67], [0.05, 1.39, 27.98], [2.83, 4.14, 28.09], [1.53, 0.06, 28.05], [4.28, 5.48, 27.93], [0.06, 1.59, 29.9], [2.96, 3.93, 29.93], [1.49, 0.72, 31.24], [4.21, 2.84, 31.55], [2.97, 2.1, 33.56], [0.85, 2.49, 32.25], [2.7, 4.8, 53.24], [3.77, 0.26, 51.43], [1.71, 3.72, 51.43], [2.74, 1.99, 50.06], [5.5, 4.75, 50.06], [4.14, 3.36, 48.6], [1.35, 0.62, 48.6], [2.74, 4.76, 47.15], [5.5, 1.99, 47.15], [4.12, 0.61, 45.7], [1.36, 3.37, 45.7], [2.74, 1.99, 44.25], [5.5, 4.76, 44.25], [4.12, 3.37, 42.8], [1.36, 0.61, 42.8], [2.74, 4.76, 41.35], [5.5, 1.99, 41.35], [4.12, 0.61, 39.9], [1.36, 3.37, 39.9], [2.76, 1.99, 38.43], [5.49, 4.76, 38.47], [4.11, 3.43, 36.97], [1.37, 0.56, 37.02], [2.62, 4.68, 35.47], [0.06, 2.04, 35.63], [3.9, 0.87, 34.4], [1.45, 3.03, 33.87], [5.25, 5.0, 32.87]], "largest_force_eV_per_A": 0.029}, "notes_on_the_results": {"warnings": ["SrBi₂Ta₂O₉'s bare levels, and so the dipole, are those of its partly filled plane, and may be far from a real surface's. So may the line-up, where the crystals hardly bond.", "Alone, the slab of AlAs has states deep in its gap, as a face that isn't fully reconstructed does. Its bare levels, the dipole and the work may therefore be far from a real surface's, and so may the line-up where the crystals hardly bond.", "The joined cell has rearranged, moving an atom of O in SrBi₂Ta₂O₉ by 1.9 Å, and another search could end elsewhere.", "The crystals have begun to react or mix, and the values include that. These atoms have lost at least half of their shortest bonds to their own crystal, and are bonded to the other: 1 O of SrBi₂Ta₂O₉ (from Bi to Al)."]}, "run_times": ["structure search with the learned potential PET-MAD and D3 (84 atoms): 336 s on 16 vCPUs (AMD EPYC).", "r²SCAN+rVV10 potentials and edges of a bulk crystal in our DFT code, 2 runs (2 to 28 atoms): 4 to 16 s each on 16 vCPUs (AMD EPYC).", "HSE06 band edges of a bulk crystal in our DFT code (28 atoms): 33 s on 60 vCPUs (AMD EPYC).", "HSE06 band edges of a bulk crystal in our DFT code (2 atoms): 6 s on 16 vCPUs (AMD EPYC).", "r²SCAN+rVV10 relaxation of a slab in our DFT code, 5 runs (28 to 84 atoms): 24 to 287 s each on 16 vCPUs (AMD EPYC, Intel Xeon).", "r²SCAN+rVV10 single point of a slab in our DFT code, 5 runs (28 to 84 atoms): 23 to 185 s each on 16 vCPUs (AMD EPYC, Intel Xeon)."]}